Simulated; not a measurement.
{"material": "P6₃/mmc Be(0001) on Pmc2₁ AlGaN₂(010) [wurtzite (10-10)]", "family": "metals on semiconductors and insulators", "design": {"substrate": "AlGaN2", "film": "Be", "fit": 1}, "method": "One abrupt interface between two stoichiometric slabs in vacuum, at 0 K, with the film strained to the substrate. Indices are on the axes of each space group's standard setting. Each crystal was relaxed beforehand in r²SCAN+rVV10 in VASP. The learned potential PET-MAD ranked its faces and endings, and with D3 chose the arrangement, and but for magnetic metals and some other magnets set the film's thinning and inner displacements and each slab's far face, which DFT holds as they are. r²SCAN+rVV10 in our DFT code (PAW, 480 eV, dipole correction) relaxed up to 6 Å on each side of the interface, and the same atoms of each slab alone, for up to three pairs of endings. The values are those of the pair with the highest work of separation less the cost of its two cuts, which is the potential's less what the bare slabs gain in DFT. Band edges are those of the unstrained bulk crystals in HSE06, plus any spin–orbit shift from r²SCAN in VASP, lined up by the atoms' potentials in each slab's middle, and followed to the interface along any field there.", "check_against_measurements": {"summary": "The barriers were compared with published measurements on 249 pairs, whatever face was measured and with a pair's two barriers related by its measured gap, and were 0.45 eV off for electrons and 0.53 for holes (root mean square), with the largest misses on wide gaps. Their differences between two substrates under one metal beat predicting none, though for electrons only narrowly without the gaps of over 5 eV, but those between two metals on one substrate didn't: they were 0.44 eV off against 0.38, though 70% of those measured at 0.2 eV or more had the right sign. The works were compared with those of 62 pairs, mostly from liquid drops on ceramics or glass and then raised by 28% (the median by which the solid metals' calculated surface energies exceed their liquids' measured surface tensions), and were 0.76 J/m² too high on average, most of all on nitrides, SiC and diamond, and their differences were worse than predicting none (1.04 against 0.54 J/m²). The dipole is unchecked. Where two metals' barriers were calculated to differ by 0.65 eV or more, the measured difference was typically a third of that, so a ranking of metals is the calculation's, and may not hold in real contacts. The 25 electron barriers that were calculated at 0.6 eV or less, with 1.5 eV or more for holes, were 0.5 eV too low on average. About a fifth of the library was added after this comparison: most of its magnets, ordered alloys and semimetals, every crystal of over 24 atoms, and those with Pr, Nd or a noble gas. Eleven electron barriers with those metals, seven of them Cr's, were then 0.77 eV off, or 0.43 without Cr on BN, which was 2.2 eV too low. Three more were stopped unfinished.", "properties": {"electron barrier": {"bar": "missed, with an error in a change of substrate of 0.63 eV, against a bar of 0.40 and 1.31 for predicting no change", "least_change_taken_as_resolved": "0.65 eV"}, "hole barrier": {"bar": "missed, with an error in a change of substrate of 0.80 eV, against a bar of 0.40 and 1.71 for predicting no change", "least_change_taken_as_resolved": "0.8 eV"}}, "failed": {"a barrier's change between two metals on one substrate": "an error of 0.44 eV, against a bar of 0.40 and 0.38 for predicting no change", "work of separation": "an error in a change of 1.04 J/m², against a bar of 0.45 and 0.54 for predicting no change"}}, "known_limit": "Against measurements of liquid metals on crystals with a gap, this method's works of separation did worse than predicting no change. They are those of ideal, clean faces, and can be many times the measured ones, above all on diamond, SiC and nitrides.", "warnings": ["Under this face, AlGaN₂'s ordered cell has planes with unlike shares of Ga and Al, where a random alloy's are alike. So its bare levels and the values belong to this ordering and ending, and needn't be the alloy's.", "AlGaN₂ is a small ordered cell, which stands for a crystal whose mixed atoms are usually disordered. Its gap and band edges may differ from a random one's by a few tenths of an eV.", "Nothing tests how far the two crystals would react in time, or whether this interface could be grown. Other faces, endings or oxygen contents can give very different values."], "substrate": {"formula": "AlGaN2", "space_group": "Pmc2_1", "lattice_lengths_A": [3.141, 5.435, 5.088], "face": "(010)", "cells_in_the_ending": 1, "outer_planes_before_relaxing": "GaN, AlN at 0.9 Å, AlN at 2.7 Å", "on_the_relaxed_bare_face": "each element's outermost atom lies at a depth of 0.0 Å for N, 0.2 Å for Ga and 0.8 Å for Al", "hse06_gap_eV": 4.39, "r2scan_rvv10_gap_without_spin_orbit_coupling_eV": 3.55, "spin_orbit_coupling_included": true, "bare_ionisation_energy_eV": 6.84, "bare_electron_affinity_eV": 2.45}, "film": {"formula": "Be", "space_group": "P6_3/mmc", "lattice_lengths_A": [2.261, 2.261, 3.574], "face": "(0001)", "cells_in_the_ending": 1, "outer_planes_before_relaxing": "Be, Be at 1.8 Å", "note": "The lattice lengths are the unstrained crystal's, and the bare levels the strained film's.", "bare_work_function_eV": 5.44}, "fit": "18 cells of Be(0001) on 5 of AlGaN₂(010), with [5-4-10] along [10-1], in 79.9 Å² and 268 atoms; the film is strained by +1.2% and −1.0% in the plane and +0.1% along its normal", "values": {"electron_barrier_eV": 2.06, "hole_barrier_eV": 2.33, "work_of_separation_J_per_m2": 1.95, "shortest_distance_across_A": 1.66, "interface_dipole_eV": 0.93}, "standard_errors": {}, "definitions": {"electron_barrier_eV": "The substrate's conduction edge less the Fermi level.", "hole_barrier_eV": "The Fermi level less the substrate's valence edge.", "work_of_separation_J_per_m2": "The energy to part the interface into two relaxed slabs, with the film still strained.", "shortest_distance_across_A": "The shortest distance between an atom of the substrate and one of the film.", "interface_dipole_eV": "How far joining raises the film's levels against the substrate's, from where a common vacuum level puts them."}, "search": ["the learned potential PET-MAD, with D3's dispersion, relaxed 32 placings, and has a work of separation of 1.98 J/m² for this one", "AlGaN₂ ends, before relaxing and in one cell of its face, in GaN, AlN at 0.9 Å, AlN at 2.7 Å", "Be ends, before relaxing and in one cell of its face, in Be, Be at 1.8 Å", "AlGaN₂'s indices are on its ordered cell's axes, and its (010) is the (10-10) face of its parent wurtzite"], "other_endings": [], "bonding": "shortest distance across 1.66 Å (Be–N, the film's atom first); contacts within 1.17 times their covalent radii and 0.7 Å of both atoms' shortest: Be–N 7.5 per nm² at 1.66–1.92 Å, Be–Ga 8.8 per nm² at 2.31–2.52 Å", "structure": {"cell_A": [[3.141, 5.088, 0.0], [-12.566, 5.088, 0.0], [0.0, 0.0, 44.8]], "symbols": "Ga N Al N N Al N Ga Ga N Al N N Al N Ga Ga N Al N N Al N Ga Ga N Al N N Al N Ga Ga N Al N N Al N Ga Ga N Al N N Al N Ga Ga N Al N N Al N Ga Ga N Al N N Al N Ga Ga N Al N N Al N Ga Ga N Al N N Al N Ga Ga N Al N N Al N Ga Ga N Al N N Al N Ga Ga N Al N N Al N Ga Ga N Al N N Al N Ga Ga N Al N N Al N Ga Ga N Al N N Al N Ga Ga N Al N N Al N Ga Ga N Al N N Al N Ga Ga N Al N N Al N Ga Ga N Al N N Al N Ga Be Be Be Be Be Be Be Be Be Be Be Be Be Be Be Be Be Be Be Be Be Be Be Be Be Be Be Be Be Be Be Be Be Be Be Be Be Be Be Be Be Be Be Be Be Be Be Be Be Be Be Be Be Be Be Be Be Be Be Be Be Be Be Be Be Be Be Be Be Be Be Be Be Be Be Be Be Be Be Be Be Be Be Be Be Be Be Be Be Be Be Be Be Be Be Be Be Be Be Be Be Be Be Be Be Be Be Be", "substrate_atoms": 160, "positions_from_the_learned_potential_A": [[-9.42, 5.26, 7.13], [-9.42, 7.05, 6.92], [-7.85, 7.62, 7.68], [-7.85, 9.51, 7.79], [-7.85, 6.98, 9.52], [-7.85, 5.1, 9.61], [-9.42, 9.59, 10.43], [-9.42, 7.62, 10.45], [-9.42, 5.09, 12.29], [-9.42, 7.05, 12.32], [-7.85, 7.63, 13.19], [-7.85, 9.52, 13.23], [-7.85, 6.98, 14.96], [-7.85, 5.09, 15.0], [-9.42, 9.6, 15.87], [-9.42, 7.63, 15.9], [-9.42, 5.09, 17.73], [-9.42, 7.05, 17.76], [-7.85, 7.63, 18.63], [-7.85, 9.52, 18.67], [-7.85, 6.98, 20.39], [-7.85, 5.09, 20.43], [-9.42, 9.6, 21.3], [-9.42, 7.63, 21.33], [-9.42, 5.08, 23.16], [-9.42, 7.04, 23.19], [-7.85, 7.64, 24.03], [-7.86, 9.52, 24.09], [-7.83, 6.96, 25.8], [-7.84, 5.09, 25.89], [-9.46, 9.54, 26.68], [-9.41, 7.59, 26.68], [-6.28, 5.26, 7.13], [-6.28, 7.05, 6.92], [-4.71, 7.62, 7.68], [-7.85, 4.42, 7.79], [-4.71, 6.98, 9.52], [-4.71, 5.1, 9.61], [-9.42, 4.5, 10.43], [-6.28, 7.62, 10.45], [-6.28, 5.09, 12.29], [-6.28, 7.05, 12.32], [-4.71, 7.63, 13.19], [-7.85, 4.43, 13.23], [-4.71, 6.98, 14.96], [-4.71, 5.09, 15.0], [-9.42, 4.51, 15.87], [-6.28, 7.63, 15.9], [-6.28, 5.09, 17.73], [-6.28, 7.05, 17.76], [-4.71, 7.63, 18.63], [-7.85, 4.43, 18.67], [-4.71, 6.98, 20.39], [-4.71, 5.09, 20.43], [-9.42, 4.51, 21.3], [-6.28, 7.63, 21.33], [-6.29, 5.1, 23.15], [-6.27, 7.05, 23.19], [-4.7, 7.63, 24.06], [-7.83, 4.43, 24.13], [-4.7, 6.98, 25.84], [-4.72, 5.09, 25.9], [-9.43, 4.5, 26.69], [-6.3, 7.64, 26.76], [-3.14, 5.26, 7.13], [-3.14, 7.05, 6.92], [-4.71, 2.53, 7.68], [-4.71, 4.42, 7.79], [-1.57, 6.98, 9.52], [-1.57, 5.1, 9.61], [-6.28, 4.5, 10.43], [-3.14, 7.62, 10.45], [-3.14, 5.09, 12.29], [-3.14, 7.05, 12.32], [-4.71, 2.54, 13.19], [-4.71, 4.43, 13.23], [-1.57, 6.98, 14.96], [-1.57, 5.09, 15.0], [-6.28, 4.51, 15.87], [-6.28, 2.55, 15.9], [-3.14, 5.09, 17.73], [-3.14, 7.05, 17.76], [-4.71, 2.54, 18.63], [-4.71, 4.43, 18.67], [-1.57, 6.98, 20.39], [-1.57, 5.09, 20.43], [-6.28, 4.51, 21.3], [-6.28, 2.55, 21.33], [-3.15, 5.09, 23.16], [-3.15, 7.05, 23.19], [-4.72, 2.55, 24.04], [-4.74, 4.45, 24.12], [-1.58, 6.97, 25.8], [-1.57, 5.08, 25.85], [-6.29, 4.55, 26.98], [-3.11, 7.58, 26.8], [-0.0, 0.17, 7.13], [0.0, 1.96, 6.92], [-10.99, 7.62, 7.68], [1.57, 4.42, 7.79], [-11.0, 6.98, 9.52], [-11.0, 5.1, 9.61], [-0.0, 4.5, 10.43], [-0.0, 2.53, 10.45], [0.0, 0.0, 12.29], [-0.0, 1.96, 12.32], [1.57, 2.54, 13.19], [1.57, 4.43, 13.23], [-11.0, 6.98, 14.96], [-11.0, 5.09, 15.0], [-0.0, 4.51, 15.87], [0.0, 2.55, 15.9], [0.0, 0.0, 17.73], [-0.0, 1.96, 17.76], [1.57, 2.54, 18.63], [1.57, 4.43, 18.67], [-11.0, 6.98, 20.39], [-11.0, 5.09, 20.43], [-0.0, 4.51, 21.3], [0.0, 2.55, 21.33], [-12.56, 5.09, 23.14], [0.0, 1.96, 23.18], [1.57, 2.55, 24.04], [1.57, 4.43, 24.06], [-11.01, 6.96, 25.81], [-11.02, 5.07, 25.86], [0.03, 4.54, 26.7], [0.01, 2.57, 26.77], [-0.0, 5.26, 7.13], [-3.14, 1.96, 6.92], [-1.57, 2.53, 7.68], [-1.57, 4.42, 7.79], [-1.57, 1.89, 9.52], [1.57, 5.1, 9.61], [-3.14, 4.5, 10.43], [-3.14, 2.53, 10.45], [0.0, 5.09, 12.29], [-3.14, 1.96, 12.32], [-1.57, 2.54, 13.19], [-1.57, 4.43, 13.23], [-1.57, 1.89, 14.96], [1.57, 5.09, 15.0], [-3.14, 4.51, 15.87], [-3.14, 2.55, 15.9], [0.0, 5.09, 17.73], [-3.14, 1.96, 17.76], [-1.57, 2.54, 18.63], [-1.57, 4.43, 18.67], [-1.57, 1.89, 20.39], [1.57, 5.09, 20.43], [-3.14, 4.51, 21.3], [-3.14, 2.55, 21.33], [-0.0, 5.1, 23.14], [-3.15, 1.97, 23.19], [-1.56, 2.56, 24.03], [-1.57, 4.44, 24.08], [-1.54, 1.9, 25.8], [1.58, 5.1, 25.81], [-3.15, 4.46, 26.66], [-3.13, 2.52, 26.7], [-2.41, 6.9, 37.88], [-3.7, 6.71, 36.05], [-2.4, 6.9, 34.26], [-3.71, 6.7, 32.51], [-2.42, 6.88, 30.76], [-3.67, 6.8, 28.97], [-4.5, 7.75, 37.88], [-5.8, 7.56, 36.05], [-4.5, 7.74, 34.26], [-5.8, 7.55, 32.51], [-4.49, 7.75, 30.73], [-5.75, 7.6, 29.03], [-5.9, 4.07, 37.88], [-7.19, 3.88, 36.05], [-5.89, 4.07, 34.26], [-7.19, 3.89, 32.43], [-5.9, 4.07, 30.61], [-7.11, 3.92, 28.59], [-4.15, 5.48, 37.88], [-5.45, 5.3, 36.05], [-4.15, 5.48, 34.26], [-5.45, 5.29, 32.43], [-4.15, 5.45, 30.56], [-5.56, 5.36, 28.55], [-6.59, 8.59, 37.88], [-7.89, 8.41, 36.05], [-6.59, 8.59, 34.26], [-7.88, 8.41, 32.5], [-6.59, 8.59, 30.73], [-7.88, 8.45, 29.03], [-7.99, 4.92, 37.88], [-9.29, 4.73, 36.05], [-7.99, 4.92, 34.26], [-9.27, 4.74, 32.45], [-8.0, 4.91, 30.53], [-9.35, 4.84, 28.32], [-6.24, 6.33, 37.88], [-7.54, 6.15, 36.05], [-6.24, 6.33, 34.26], [-7.54, 6.15, 32.47], [-6.24, 6.32, 30.68], [-7.55, 6.34, 28.93], [-8.69, 9.44, 37.88], [-9.99, 9.25, 36.05], [-8.69, 9.44, 34.26], [2.58, 4.19, 32.45], [-8.69, 9.47, 30.71], [-9.83, 9.35, 28.31], [-10.08, 5.77, 37.88], [-11.38, 5.58, 36.05], [-10.08, 5.77, 34.26], [-11.37, 5.59, 32.5], [-10.08, 5.79, 30.7], [-11.4, 5.66, 29.02], [-8.34, 7.18, 37.88], [-9.64, 6.99, 36.05], [-8.34, 7.18, 34.26], [-9.64, 7.0, 32.52], [-8.35, 7.21, 30.75], [-9.6, 7.06, 29.01], [1.78, 5.2, 37.88], [0.49, 5.01, 36.05], [1.79, 5.2, 34.26], [0.49, 5.01, 32.45], [1.77, 5.18, 30.52], [0.33, 5.05, 28.27], [0.39, 1.53, 37.88], [-0.91, 1.34, 36.05], [0.39, 1.53, 34.26], [-0.92, 1.33, 32.5], [0.38, 1.54, 30.76], [-0.87, 1.49, 28.92], [-10.43, 8.03, 37.88], [0.83, 2.75, 36.05], [-10.43, 8.03, 34.26], [0.84, 2.75, 32.51], [-10.43, 8.04, 30.75], [0.87, 2.79, 29.03], [-0.31, 6.05, 37.88], [-1.61, 5.86, 36.05], [-0.31, 6.05, 34.26], [-1.61, 5.87, 32.51], [-0.33, 6.04, 30.74], [-1.64, 5.87, 29.04], [-1.71, 2.38, 37.88], [-3.01, 2.19, 36.05], [-1.71, 2.37, 34.26], [-3.01, 2.19, 32.52], [-1.72, 2.36, 30.76], [-2.96, 2.14, 29.02], [0.04, 3.79, 37.88], [-1.26, 3.6, 36.05], [0.04, 3.79, 34.26], [-1.26, 3.59, 32.5], [0.03, 3.78, 30.72], [-1.28, 3.59, 29.02], [-3.8, 3.22, 37.88], [-5.1, 3.04, 36.05], [-3.8, 3.22, 34.26], [-5.11, 3.04, 32.48], [-3.78, 3.21, 30.72], [-5.04, 2.95, 29.01], [-2.06, 4.64, 37.88], [-3.35, 4.45, 36.05], [-2.05, 4.63, 34.26], [-3.35, 4.45, 32.45], [-2.06, 4.63, 30.73], [-3.26, 4.46, 28.33]], "relaxed_positions_A": [[-9.42, 5.26, 7.13], [-9.42, 7.05, 6.92], [-7.85, 7.62, 7.68], [-7.85, 9.51, 7.79], [-7.85, 6.98, 9.52], [-7.85, 5.1, 9.61], [-9.42, 9.59, 10.43], [-9.42, 7.62, 10.45], [-9.42, 5.09, 12.29], [-9.42, 7.05, 12.32], [-7.85, 7.63, 13.19], [-7.85, 9.52, 13.23], [-7.85, 6.98, 14.96], [-7.85, 5.09, 15.0], [-9.42, 9.6, 15.87], [-9.42, 7.63, 15.9], [-9.42, 5.09, 17.73], [-9.42, 7.05, 17.76], [-7.85, 7.63, 18.63], [-7.85, 9.52, 18.67], [-7.85, 6.98, 20.39], [-7.85, 5.09, 20.43], [-9.42, 9.6, 21.3], [-9.42, 7.63, 21.33], [-9.42, 5.08, 23.17], [-9.42, 7.04, 23.19], [-7.85, 7.63, 24.05], [-7.86, 9.52, 24.09], [-7.83, 6.96, 25.81], [-7.84, 5.09, 25.9], [-9.46, 9.52, 26.69], [-9.43, 7.56, 26.73], [-6.28, 5.26, 7.13], [-6.28, 7.05, 6.92], [-4.71, 7.62, 7.68], [-7.85, 4.42, 7.79], [-4.71, 6.98, 9.52], [-4.71, 5.1, 9.61], [-9.42, 4.5, 10.43], [-6.28, 7.62, 10.45], [-6.28, 5.09, 12.29], [-6.28, 7.05, 12.32], [-4.71, 7.63, 13.19], [-7.85, 4.43, 13.23], [-4.71, 6.98, 14.96], [-4.71, 5.09, 15.0], [-9.42, 4.51, 15.87], [-6.28, 7.63, 15.9], [-6.28, 5.09, 17.73], [-6.28, 7.05, 17.76], [-4.71, 7.63, 18.63], [-7.85, 4.43, 18.67], [-4.71, 6.98, 20.39], [-4.71, 5.09, 20.43], [-9.42, 4.51, 21.3], [-6.28, 7.63, 21.33], [-6.29, 5.09, 23.16], [-6.28, 7.05, 23.18], [-4.71, 7.63, 24.06], [-7.83, 4.43, 24.13], [-4.71, 6.97, 25.82], [-4.73, 5.07, 25.9], [-9.42, 4.51, 26.7], [-6.29, 7.65, 26.77], [-3.14, 5.26, 7.13], [-3.14, 7.05, 6.92], [-4.71, 2.53, 7.68], [-4.71, 4.42, 7.79], [-1.57, 6.98, 9.52], [-1.57, 5.1, 9.61], [-6.28, 4.5, 10.43], [-3.14, 7.62, 10.45], [-3.14, 5.09, 12.29], [-3.14, 7.05, 12.32], [-4.71, 2.54, 13.19], [-4.71, 4.43, 13.23], [-1.57, 6.98, 14.96], [-1.57, 5.09, 15.0], [-6.28, 4.51, 15.87], [-6.28, 2.55, 15.9], [-3.14, 5.09, 17.73], [-3.14, 7.05, 17.76], [-4.71, 2.54, 18.63], [-4.71, 4.43, 18.67], [-1.57, 6.98, 20.39], [-1.57, 5.09, 20.43], [-6.28, 4.51, 21.3], [-6.28, 2.55, 21.33], [-3.15, 5.08, 23.17], [-3.15, 7.04, 23.18], [-4.72, 2.54, 24.05], [-4.74, 4.43, 24.12], [-1.58, 6.96, 25.81], [-1.57, 5.07, 25.87], [-6.29, 4.53, 26.98], [-3.12, 7.54, 26.81], [-0.0, 0.17, 7.13], [0.0, 1.96, 6.92], [-10.99, 7.62, 7.68], [1.57, 4.42, 7.79], [-11.0, 6.98, 9.52], [-11.0, 5.1, 9.61], [-0.0, 4.5, 10.43], [-0.0, 2.53, 10.45], [0.0, 0.0, 12.29], [0.0, 1.96, 12.32], [1.57, 2.54, 13.19], [1.57, 4.43, 13.23], [-11.0, 6.98, 14.96], [-11.0, 5.09, 15.0], [0.0, 4.51, 15.87], [0.0, 2.55, 15.9], [0.0, 0.0, 17.73], [0.0, 1.96, 17.76], [1.57, 2.54, 18.63], [1.57, 4.43, 18.67], [-11.0, 6.98, 20.39], [-11.0, 5.09, 20.43], [0.0, 4.51, 21.3], [0.0, 2.55, 21.33], [-12.56, 5.09, 23.15], [-0.0, 1.96, 23.18], [1.57, 2.54, 24.04], [1.57, 4.43, 24.06], [-11.02, 6.95, 25.8], [-11.02, 5.07, 25.88], [0.03, 4.53, 26.72], [0.0, 2.55, 26.78], [-0.0, 5.26, 7.13], [-3.14, 1.96, 6.92], [-1.57, 2.53, 7.68], [-1.57, 4.42, 7.79], [-1.57, 1.89, 9.52], [1.57, 5.1, 9.61], [-3.14, 4.5, 10.43], [-3.14, 2.53, 10.45], [0.0, 5.09, 12.29], [-3.14, 1.96, 12.32], [-1.57, 2.54, 13.19], [-1.57, 4.43, 13.23], [-1.57, 1.89, 14.96], [1.57, 5.09, 15.0], [-3.14, 4.51, 15.87], [-3.14, 2.55, 15.9], [0.0, 5.09, 17.73], [-3.14, 1.96, 17.76], [-1.57, 2.54, 18.63], [-1.57, 4.43, 18.67], [-1.57, 1.89, 20.39], [1.57, 5.09, 20.43], [-3.14, 4.51, 21.3], [-3.14, 2.55, 21.33], [-0.01, 5.1, 23.15], [-3.15, 1.97, 23.19], [-1.56, 2.55, 24.04], [-1.57, 4.44, 24.09], [-1.55, 1.89, 25.8], [1.58, 5.08, 25.82], [-3.16, 4.46, 26.67], [-3.13, 2.51, 26.74], [-2.4, 6.91, 37.91], [-3.7, 6.72, 36.08], [-2.4, 6.91, 34.3], [-3.71, 6.72, 32.52], [-2.41, 6.89, 30.76], [-3.67, 6.79, 28.95], [-4.5, 7.76, 37.91], [-5.79, 7.57, 36.08], [-4.49, 7.76, 34.3], [-5.79, 7.56, 32.52], [-4.48, 7.75, 30.72], [-5.75, 7.58, 29.02], [-5.89, 4.08, 37.91], [-7.19, 3.9, 36.08], [-5.89, 4.08, 34.3], [-7.19, 3.9, 32.45], [-5.89, 4.07, 30.6], [-7.11, 3.91, 28.61], [-4.15, 5.5, 37.91], [-5.44, 5.31, 36.08], [-4.14, 5.5, 34.3], [-5.43, 5.31, 32.44], [-4.15, 5.45, 30.52], [-5.54, 5.32, 28.57], [-6.59, 8.61, 37.91], [-7.89, 8.42, 36.08], [-6.59, 8.6, 34.3], [-7.88, 8.42, 32.51], [-6.59, 8.59, 30.72], [-7.89, 8.44, 29.04], [-7.99, 4.93, 37.91], [-9.28, 4.74, 36.08], [-7.98, 4.93, 34.3], [-9.27, 4.75, 32.45], [-8.0, 4.93, 30.51], [-9.36, 4.82, 28.35], [-6.24, 6.34, 37.91], [-7.54, 6.16, 36.08], [-6.24, 6.34, 34.3], [-7.54, 6.16, 32.48], [-6.24, 6.34, 30.69], [-7.55, 6.34, 28.93], [-8.68, 9.45, 37.91], [-9.98, 9.27, 36.08], [-8.68, 9.45, 34.3], [2.59, 4.19, 32.46], [-8.68, 9.48, 30.7], [-9.82, 9.39, 28.33], [-10.08, 5.78, 37.91], [-11.38, 5.59, 36.08], [-10.08, 5.78, 34.3], [-11.37, 5.6, 32.51], [-10.08, 5.79, 30.7], [-11.38, 5.67, 29.02], [-8.34, 7.19, 37.91], [-9.63, 7.01, 36.08], [-8.33, 7.19, 34.3], [-9.63, 7.01, 32.53], [-8.34, 7.22, 30.75], [-9.6, 7.04, 29.0], [1.79, 5.21, 37.91], [0.49, 5.03, 36.08], [1.79, 5.21, 34.3], [0.49, 5.02, 32.45], [1.76, 5.18, 30.44], [0.33, 5.02, 28.32], [0.39, 1.54, 37.91], [-0.91, 1.35, 36.08], [0.39, 1.54, 34.3], [-0.91, 1.35, 32.5], [0.38, 1.54, 30.76], [-0.87, 1.5, 28.9], [-10.43, 8.04, 37.91], [0.84, 2.77, 36.08], [-10.43, 8.04, 34.3], [0.84, 2.75, 32.52], [-10.42, 8.04, 30.74], [0.89, 2.78, 29.02], [-0.31, 6.06, 37.91], [-1.6, 5.88, 36.08], [-0.3, 6.06, 34.3], [-1.61, 5.88, 32.52], [-0.34, 6.06, 30.73], [-1.64, 5.88, 29.04], [-1.7, 2.39, 37.91], [-3.0, 2.2, 36.08], [-1.7, 2.39, 34.3], [-3.0, 2.19, 32.53], [-1.71, 2.37, 30.75], [-2.96, 2.13, 29.02], [0.04, 3.8, 37.91], [-1.26, 3.61, 36.08], [0.04, 3.8, 34.3], [-1.26, 3.6, 32.52], [0.03, 3.78, 30.69], [-1.32, 3.6, 29.04], [-3.8, 3.24, 37.91], [-5.1, 3.05, 36.08], [-3.8, 3.23, 34.3], [-5.1, 3.04, 32.49], [-3.76, 3.21, 30.73], [-5.02, 2.96, 29.01], [-2.05, 4.65, 37.91], [-3.35, 4.46, 36.08], [-2.05, 4.65, 34.3], [-3.35, 4.47, 32.46], [-2.05, 4.66, 30.75], [-3.26, 4.52, 28.32]], "largest_force_eV_per_A": 0.07}, "run_times": ["structure search with the learned potential PET-MAD and D3 (268 atoms): 566 s on 16 vCPUs (AMD EPYC).", "r²SCAN+rVV10 potentials and edges of a bulk crystal in our DFT code (8 atoms): 5 s on 16 vCPUs (AMD EPYC).", "HSE06 band edges of a bulk crystal in our DFT code (8 atoms): 7 s on 16 vCPUs (AMD EPYC).", "r²SCAN+rVV10 relaxation of a slab in our DFT code, 3 runs (108 to 268 atoms): 49 to 677 s each on 16 vCPUs (AMD EPYC).", "r²SCAN+rVV10 single point of a slab in our DFT code (268 atoms): 358 s on 60 vCPUs (AMD EPYC).", "r²SCAN+rVV10 single point of a slab in our DFT code, 2 runs (108 to 160 atoms): 44 to 279 s each on 16 vCPUs (AMD EPYC)."]}